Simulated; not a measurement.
{"material": "P2₁2₁2₁ KAs(001) on P-4m2 Ga₂AsP(100) [zincblende (110)]", "family": "junctions of semiconductors and insulators", "design": {"substrate": "Ga2AsP", "film": "KAs", "fit": 1}, "method": "One abrupt interface between two stoichiometric slabs in vacuum, at 0 K, with the film strained to the substrate. Indices are on the axes of each space group's standard setting. Each crystal was relaxed beforehand in r²SCAN+rVV10 in VASP. The learned potential PET-MAD ranked its faces and endings, and with D3 chose the arrangement, and but for magnetic metals and some other magnets set the film's thinning and inner displacements and each slab's far face, which DFT holds as they are. r²SCAN+rVV10 in our DFT code (PAW, 480 eV, dipole correction) relaxed up to 6 Å on each side of the interface, and the same atoms of each slab alone, for up to three pairs of endings. The values are those of the pair with the highest work of separation less the cost of its two cuts, which is the potential's less what the bare slabs gain in DFT. Band edges are those of the unstrained bulk crystals in HSE06, plus any spin–orbit shift from r²SCAN in VASP, lined up by the atoms' potentials in each slab's middle, and followed to the interface along any field there.", "check_against_measurements": {"summary": "The valence offsets were compared with published measurements on 103 pairs, whatever face was measured, and the conduction offsets on 40, many of them derived from measured gaps. They were 0.91 and 0.93 eV off (root mean square). Half of the valence offsets were within 0.38 eV, but 19 missed by over 1 eV, and the worst by 3.9 eV. Sorted afterwards, those with a face that is said to be made neutral by a partly filled plane, or with a warning of a field, did no better than predicting no change, and those with a gap of over 6 eV were about 1.2 eV off. The work and the dipole are unchecked. About a fifth of the library was added after this comparison: most of its magnets, ordered alloys and semimetals, every crystal of over 24 atoms, and those with Pr, Nd or a noble gas.", "properties": {"valence offset": {"bar": "missed, with a mean error in a change of 0.92 eV, against a bar of 0.35 and 1.76 for predicting no change", "least_change_taken_as_resolved": "0.95 eV"}, "conduction offset": {"bar": "missed, with a mean error in a change of 0.70 eV, against a bar of 0.35 and 1.42 for predicting no change", "least_change_taken_as_resolved": "0.95 eV"}}}, "warnings": ["Under this face, Ga₂AsP's ordered cell has planes with unlike shares of As and P, where a random alloy's are alike. So its bare levels and the values belong to this ordering and ending, and needn't be the alloy's.", "Ga₂AsP is a small ordered cell, which stands for a crystal whose mixed atoms are usually disordered. Its gap and band edges may differ from a random one's by a few tenths of an eV.", "Nothing tests how far the two crystals would react in time, or whether this interface could be grown. Other faces, endings or oxygen contents can give very different values."], "caution": "Some of these results are doubtful; see the notes after them.", "substrate": {"formula": "Ga2AsP", "space_group": "P-4m2", "lattice_lengths_A": [3.912, 3.912, 5.561], "face": "(100)", "cells_in_the_ending": 1, "outer_planes_before_relaxing": "GaP, GaAs at 2.0 Å", "on_the_relaxed_bare_face": "each element's outermost atom lies at a depth of 0.0 Å for P, 0.5 Å for Ga and 2.1 Å for As", "hse06_gap_eV": 1.76, "r2scan_rvv10_gap_without_spin_orbit_coupling_eV": 1.45, "spin_orbit_coupling_included": true, "bare_ionisation_energy_eV": 5.4, "bare_electron_affinity_eV": 3.64}, "film": {"formula": "KAs", "space_group": "P2_12_12_1", "lattice_lengths_A": [6.401, 6.633, 11.551], "face": "(001)", "cells_in_the_ending": 1, "outer_planes_before_relaxing": "K, As at 1.2 Å, K at 1.5 Å, As at 2.1 Å", "on_the_relaxed_bare_face": "each element's outermost atom lies at a depth of 0.0 Å for K and 1.0 Å for As", "note": "The lattice lengths are the unstrained crystal's, and the bare levels the strained film's.", "hse06_gap_eV": 1.35, "r2scan_rvv10_gap_without_spin_orbit_coupling_eV": 1.0, "spin_orbit_coupling_included": true, "bare_ionisation_energy_eV": 2.16, "bare_electron_affinity_eV": 0.82}, "fit": "3 cells of KAs(001) on 6 of Ga₂AsP(100), with [010] along [011], in 130.5 Å² and 240 atoms; the film is strained by +2.5% and −0.1% in the plane and −0.6% along its normal", "values": {"valence_offset_eV": 1.13, "conduction_offset_eV": 0.71, "work_of_separation_J_per_m2": 0.32, "shortest_distance_across_A": 3.16, "interface_dipole_eV": -2.11, "alignment": "staggered (type II), with the lower conduction edge in Ga₂AsP and the higher valence edge in KAs"}, "standard_errors": {}, "definitions": {"valence_offset_eV": "The film's valence edge less the substrate's.", "conduction_offset_eV": "The film's conduction edge less the substrate's.", "work_of_separation_J_per_m2": "The energy to part the interface into two relaxed slabs, with the film still strained.", "shortest_distance_across_A": "The shortest distance between an atom of the substrate and one of the film.", "interface_dipole_eV": "How far joining raises the film's levels against the substrate's, from where a common vacuum level puts them."}, "search": ["the learned potential PET-MAD, with D3's dispersion, relaxed 32 placings of 2 pairs of endings, and has a work of separation of 0.47 J/m² for this one", "Ga₂AsP ends, before relaxing and in one cell of its face, in GaP, GaAs at 2.0 Å", "KAs ends, before relaxing and in one cell of its face, in K, As at 1.2 Å, K at 1.5 Å, As at 2.1 Å", "Ga₂AsP's indices are on its ordered cell's axes, and its (100) is the (110) face of its parent zincblende", "KAs is chiral, and the search may have laid it in either hand"], "other_endings": ["in the same DFT with Ga₂AsP ending in GaAs, GaP at 2.0 Å, which ranks 0.03 J/m² behind: valence offset +1.16 eV, conduction offset +0.75 eV, dipole −2.06 eV and work of separation 0.29 J/m², with a bare ionisation energy of 5.38 eV for Ga₂AsP and K–As nearest across (its joined cell's furthest atom, of Ga, moved 0.77 Å; less sure, for next to no gap in the joined cell)"], "bonding": "shortest distance across 3.16 Å (K–P, the film's atom first); contacts within 1.17 times their covalent radii and 0.7 Å of both atoms' shortest: K–P 4.6 per nm² at 3.16–3.52 Å, K–Ga 3.8 per nm² at 3.62–3.76 Å", "structure": {"cell_A": [[3.912, 5.561, 0.0], [-15.649, 11.122, 0.0], [0.0, 0.0, 60.48]], "symbols": "Ga As Ga P Ga As Ga P Ga As Ga P Ga As Ga P Ga As Ga P Ga As Ga P Ga As Ga P Ga As Ga P Ga As Ga P Ga As Ga P Ga As Ga P Ga As Ga P Ga As Ga P Ga As Ga P Ga As Ga P Ga As Ga P Ga As Ga P Ga As Ga P Ga As Ga P Ga As Ga P Ga As Ga P Ga As Ga P Ga As Ga P Ga As Ga P Ga As Ga P Ga As Ga P Ga As Ga P Ga As Ga P Ga As Ga P Ga As Ga P Ga As Ga P Ga As Ga P Ga As Ga P Ga As Ga P Ga As Ga P Ga As Ga P K As K As As K As K K As K As As K As K K As K As As K As K K As K As As K As K K As K As As K As K K As K As As K As K K As K As As K As K K As K As As K As K K As K As As K As K K As K As As K As K K As K As As K As K K As K As As K As K", "substrate_atoms": 144, "positions_from_the_learned_potential_A": [[-13.69, 10.11, 7.87], [-11.74, 11.29, 7.13], [-11.73, 12.56, 9.25], [-9.78, 13.91, 9.4], [-9.78, 15.27, 11.35], [-11.73, 11.16, 11.29], [-11.74, 12.56, 13.28], [-9.78, 13.9, 13.28], [-9.78, 15.24, 15.23], [-11.74, 11.12, 15.23], [-11.74, 12.56, 17.19], [-9.78, 13.9, 17.19], [-9.78, 15.24, 19.15], [-11.74, 11.12, 19.15], [-11.74, 12.56, 21.1], [-9.78, 13.9, 21.1], [-9.78, 15.24, 23.06], [-11.74, 11.12, 23.06], [-11.73, 12.57, 24.99], [-9.78, 13.92, 25.03], [-9.77, 15.26, 26.99], [-11.73, 11.13, 26.98], [-11.71, 12.95, 28.52], [-9.77, 14.08, 29.09], [-5.87, 10.11, 7.87], [-7.82, 5.73, 7.13], [-7.82, 7.0, 9.25], [-5.86, 8.34, 9.4], [-5.86, 9.71, 11.35], [-7.82, 5.6, 11.29], [-7.82, 7.0, 13.28], [-5.87, 8.34, 13.28], [-5.87, 9.68, 15.23], [-3.91, 11.12, 15.23], [-7.82, 7.0, 17.19], [-5.87, 8.34, 17.19], [-5.87, 9.68, 19.15], [-3.91, 11.12, 19.15], [-7.82, 7.0, 21.1], [-5.87, 8.34, 21.1], [-5.87, 9.68, 23.06], [-3.91, 11.12, 23.06], [-7.83, 6.99, 24.99], [-5.87, 8.33, 25.01], [-5.89, 9.64, 26.96], [-3.92, 11.06, 26.95], [-7.84, 7.28, 28.49], [-5.93, 8.49, 29.05], [-9.78, 10.11, 7.87], [-7.82, 11.29, 7.13], [-7.82, 12.56, 9.25], [-9.78, 8.34, 9.4], [-9.78, 9.71, 11.35], [-7.82, 11.16, 11.29], [-7.82, 12.56, 13.28], [-9.78, 8.34, 13.28], [-9.78, 9.68, 15.23], [-7.82, 11.12, 15.23], [-7.82, 12.56, 17.19], [-9.78, 8.34, 17.19], [-9.78, 9.68, 19.15], [-7.82, 11.12, 19.15], [-7.82, 12.56, 21.1], [-9.78, 8.34, 21.1], [-9.78, 9.68, 23.06], [-7.82, 11.12, 23.06], [-7.84, 12.57, 24.98], [-9.79, 8.34, 25.02], [-9.8, 9.65, 26.99], [-7.85, 11.08, 26.94], [-7.87, 12.89, 28.46], [-9.82, 8.4, 29.04], [-5.87, 4.55, 7.87], [-3.91, 5.73, 7.13], [-3.91, 7.0, 9.25], [-1.95, 8.34, 9.4], [-1.95, 9.71, 11.35], [-3.91, 5.6, 11.29], [-3.91, 7.0, 13.28], [-1.96, 8.34, 13.28], [-1.96, 9.68, 15.23], [-3.91, 5.56, 15.23], [-3.91, 7.0, 17.19], [-1.96, 8.34, 17.19], [-1.96, 9.68, 19.15], [-3.91, 5.56, 19.15], [-3.91, 7.0, 21.1], [-1.96, 8.34, 21.1], [-1.96, 9.68, 23.06], [-3.91, 5.56, 23.06], [-3.91, 6.99, 25.01], [-1.96, 8.34, 25.04], [-1.95, 9.65, 27.02], [-3.92, 5.55, 27.02], [-3.95, 7.37, 28.57], [-1.95, 8.45, 29.14], [1.96, 4.55, 7.87], [0.0, 0.17, 7.13], [0.01, 1.43, 9.25], [-13.69, 13.91, 9.4], [1.96, 4.15, 11.35], [0.0, 0.04, 11.29], [0.0, 1.44, 13.28], [1.96, 2.78, 13.28], [1.96, 4.12, 15.23], [0.0, 0.0, 15.23], [0.0, 1.44, 17.19], [1.96, 2.78, 17.19], [1.96, 4.12, 19.15], [0.0, 0.0, 19.15], [0.0, 1.44, 21.1], [1.96, 2.78, 21.1], [1.96, 4.12, 23.06], [0.0, 0.0, 23.06], [-0.0, 1.45, 24.99], [-13.69, 13.91, 25.02], [1.96, 4.13, 26.97], [-15.64, 11.13, 26.99], [0.01, 1.83, 28.52], [1.98, 2.97, 29.08], [-1.96, 4.55, 7.87], [0.0, 5.73, 7.13], [0.01, 7.0, 9.25], [-1.95, 2.78, 9.4], [-1.95, 4.15, 11.35], [0.0, 5.6, 11.29], [0.0, 7.0, 13.28], [-1.96, 2.78, 13.28], [-1.96, 4.12, 15.23], [0.0, 5.56, 15.23], [0.0, 7.0, 17.19], [-1.96, 2.78, 17.19], [-1.96, 4.12, 19.15], [0.0, 5.56, 19.15], [0.0, 7.0, 21.1], [-1.96, 2.78, 21.1], [-1.96, 4.12, 23.06], [0.0, 5.56, 23.06], [-0.01, 6.99, 24.99], [-1.97, 2.78, 25.01], [-1.98, 4.08, 26.98], [-0.02, 5.51, 26.97], [-0.01, 7.28, 28.54], [-1.97, 2.88, 29.05], [0.48, 6.51, 53.35], [-1.9, 8.57, 52.27], [-0.16, 2.51, 51.82], [-3.51, 3.47, 51.38], [1.52, 5.14, 50.58], [-1.8, 6.06, 50.07], [1.25, 7.44, 49.66], [-5.15, 3.87, 48.52], [0.24, 4.18, 47.7], [-2.5, 5.88, 46.54], [-2.77, 2.52, 46.18], [-4.74, 5.36, 45.6], [-0.67, 5.56, 44.87], [-2.57, 8.35, 44.29], [-0.42, 3.27, 43.92], [-3.12, 4.97, 42.77], [0.6, 6.51, 41.96], [-1.89, 8.49, 40.8], [-0.31, 2.59, 40.43], [-3.58, 3.47, 39.85], [1.51, 5.12, 39.12], [-1.81, 6.03, 38.54], [1.25, 7.41, 38.18], [-5.18, 3.86, 37.02], [0.25, 4.24, 36.13], [-2.5, 5.82, 35.07], [-2.87, 2.47, 34.59], [-4.76, 5.3, 34.16], [-0.79, 5.48, 33.29], [-2.63, 8.44, 32.57], [-0.45, 3.15, 32.55], [-3.25, 4.86, 31.18], [-9.95, 13.93, 53.35], [3.31, 4.86, 52.27], [-10.6, 9.93, 51.82], [-13.95, 10.89, 51.38], [-8.91, 12.56, 50.58], [-12.23, 13.47, 50.07], [-9.18, 14.85, 49.66], [0.07, 0.16, 48.52], [-10.2, 11.59, 47.7], [-12.93, 13.29, 46.54], [-13.2, 9.94, 46.18], [0.48, 1.65, 45.6], [-11.1, 12.97, 44.87], [2.65, 4.64, 44.29], [-10.85, 10.69, 43.92], [-13.55, 12.38, 42.77], [-9.83, 13.92, 41.96], [3.33, 4.78, 40.8], [-10.74, 10.01, 40.43], [-14.01, 10.88, 39.85], [-8.93, 12.53, 39.12], [-12.25, 13.44, 38.54], [-9.18, 14.82, 38.18], [0.04, 0.15, 37.02], [-9.92, 11.93, 36.01], [-12.89, 13.5, 35.11], [-13.04, 10.19, 34.79], [0.51, 1.67, 34.22], [-11.15, 13.35, 33.38], [2.38, 4.75, 32.35], [-10.59, 11.08, 32.57], [-13.55, 11.94, 31.45], [-4.73, 10.22, 53.35], [-7.12, 12.28, 52.27], [-5.38, 6.22, 51.82], [-8.73, 7.18, 51.38], [-3.7, 8.85, 50.58], [-7.01, 9.77, 50.07], [-3.96, 11.14, 49.66], [-10.37, 7.58, 48.52], [-4.98, 7.88, 47.7], [-7.72, 9.59, 46.54], [-7.99, 6.23, 46.18], [-9.95, 9.06, 45.6], [-5.89, 9.26, 44.87], [-7.78, 12.06, 44.29], [-5.64, 6.98, 43.92], [-8.34, 8.67, 42.77], [-4.62, 10.21, 41.96], [-7.1, 12.2, 40.8], [-5.53, 6.3, 40.43], [-8.79, 7.17, 39.85], [-3.71, 8.83, 39.12], [-7.03, 9.74, 38.54], [-3.96, 11.11, 38.18], [-10.4, 7.56, 37.02], [-4.97, 7.75, 36.27], [-7.6, 9.61, 35.16], [-8.14, 6.36, 34.4], [-9.86, 9.33, 34.16], [-5.74, 9.21, 33.56], [-8.08, 13.5, 31.95], [-5.56, 6.98, 32.56], [-7.97, 9.5, 31.4]], "relaxed_positions_A": [[-13.69, 10.11, 7.87], [-11.74, 11.29, 7.13], [-11.73, 12.56, 9.25], [-9.78, 13.91, 9.4], [-9.78, 15.27, 11.35], [-11.73, 11.16, 11.29], [-11.74, 12.56, 13.28], [-9.78, 13.9, 13.28], [-9.78, 15.24, 15.23], [-11.74, 11.12, 15.23], [-11.74, 12.56, 17.19], [-9.78, 13.9, 17.19], [-9.78, 15.24, 19.15], [-11.74, 11.12, 19.15], [-11.74, 12.56, 21.1], [-9.78, 13.9, 21.1], [-9.78, 15.24, 23.06], [-11.74, 11.12, 23.06], [-11.73, 12.58, 25.01], [-9.78, 13.93, 25.03], [-9.77, 15.25, 27.01], [-11.73, 11.14, 26.99], [-11.71, 12.99, 28.51], [-9.76, 14.09, 29.09], [-5.87, 10.11, 7.87], [-7.82, 5.73, 7.13], [-7.82, 7.0, 9.25], [-5.86, 8.34, 9.4], [-5.86, 9.71, 11.35], [-7.82, 5.6, 11.29], [-7.82, 7.0, 13.28], [-5.87, 8.34, 13.28], [-5.87, 9.68, 15.23], [-3.91, 11.12, 15.23], [-7.82, 7.0, 17.19], [-5.87, 8.34, 17.19], [-5.87, 9.68, 19.15], [-3.91, 11.12, 19.15], [-7.82, 7.0, 21.1], [-5.87, 8.34, 21.1], [-5.87, 9.68, 23.06], [-3.91, 11.12, 23.06], [-7.83, 7.0, 25.01], [-5.87, 8.34, 25.01], [-5.89, 9.64, 26.99], [-3.92, 11.07, 26.96], [-7.82, 7.31, 28.51], [-5.92, 8.53, 29.05], [-9.78, 10.11, 7.87], [-7.82, 11.29, 7.13], [-7.82, 12.56, 9.25], [-9.78, 8.34, 9.4], [-9.78, 9.71, 11.35], [-7.82, 11.16, 11.29], [-7.82, 12.56, 13.28], [-9.78, 8.34, 13.28], [-9.78, 9.68, 15.23], [-7.82, 11.12, 15.23], [-7.82, 12.56, 17.19], [-9.78, 8.34, 17.19], [-9.78, 9.68, 19.15], [-7.82, 11.12, 19.15], [-7.82, 12.56, 21.1], [-9.78, 8.34, 21.1], [-9.78, 9.68, 23.06], [-7.82, 11.12, 23.06], [-7.84, 12.58, 24.99], [-9.79, 8.34, 25.02], [-9.8, 9.64, 27.01], [-7.85, 11.09, 26.93], [-7.87, 12.93, 28.43], [-9.81, 8.41, 29.04], [-5.87, 4.55, 7.87], [-3.91, 5.73, 7.13], [-3.91, 7.0, 9.25], [-1.95, 8.34, 9.4], [-1.95, 9.71, 11.35], [-3.91, 5.6, 11.29], [-3.91, 7.0, 13.28], [-1.96, 8.34, 13.28], [-1.96, 9.68, 15.23], [-3.91, 5.56, 15.23], [-3.91, 7.0, 17.19], [-1.96, 8.34, 17.19], [-1.96, 9.68, 19.15], [-3.91, 5.56, 19.15], [-3.91, 7.0, 21.1], [-1.96, 8.34, 21.1], [-1.96, 9.68, 23.06], [-3.91, 5.56, 23.06], [-3.91, 7.01, 25.03], [-1.95, 8.35, 25.04], [-1.94, 9.66, 27.04], [-3.92, 5.58, 27.04], [-3.95, 7.39, 28.65], [-1.93, 8.49, 29.13], [1.96, 4.55, 7.87], [0.0, 0.17, 7.13], [0.01, 1.43, 9.25], [-13.69, 13.91, 9.4], [1.96, 4.15, 11.35], [0.0, 0.04, 11.29], [0.0, 1.44, 13.28], [1.96, 2.78, 13.28], [1.96, 4.12, 15.23], [0.0, 0.0, 15.23], [0.0, 1.44, 17.19], [1.96, 2.78, 17.19], [1.96, 4.12, 19.15], [0.0, 0.0, 19.15], [0.0, 1.44, 21.1], [1.96, 2.78, 21.1], [1.96, 4.12, 23.06], [0.0, 0.0, 23.06], [0.0, 1.46, 25.01], [-13.69, 13.92, 25.02], [1.97, 4.12, 27.0], [-15.63, 11.14, 26.99], [0.02, 1.87, 28.51], [1.98, 2.99, 29.1], [-1.96, 4.55, 7.87], [0.0, 5.73, 7.13], [0.01, 7.0, 9.25], [-1.95, 2.78, 9.4], [-1.95, 4.15, 11.35], [0.0, 5.6, 11.29], [0.0, 7.0, 13.28], [-1.96, 2.78, 13.28], [-1.96, 4.12, 15.23], [0.0, 5.56, 15.23], [0.0, 7.0, 17.19], [-1.96, 2.78, 17.19], [-1.96, 4.12, 19.15], [0.0, 5.56, 19.15], [0.0, 7.0, 21.1], [-1.96, 2.78, 21.1], [-1.96, 4.12, 23.06], [0.0, 5.56, 23.06], [-0.01, 7.0, 25.01], [-1.97, 2.79, 25.01], [-1.99, 4.09, 27.0], [-0.02, 5.52, 26.97], [-0.01, 7.32, 28.53], [-1.97, 2.9, 29.05], [0.47, 6.53, 53.32], [-1.92, 8.58, 52.24], [-0.18, 2.53, 51.79], [-3.53, 3.49, 51.35], [1.5, 5.15, 50.55], [-1.81, 6.07, 50.04], [1.24, 7.45, 49.63], [-5.17, 3.88, 48.49], [0.22, 4.19, 47.67], [-2.52, 5.89, 46.51], [-2.79, 2.54, 46.14], [-4.75, 5.37, 45.57], [-0.69, 5.57, 44.84], [-2.58, 8.36, 44.26], [-0.44, 3.29, 43.89], [-3.14, 4.98, 42.74], [0.58, 6.52, 41.93], [-1.9, 8.5, 40.77], [-0.33, 2.61, 40.4], [-3.59, 3.48, 39.82], [1.49, 5.13, 39.09], [-1.83, 6.04, 38.51], [1.24, 7.42, 38.15], [-5.2, 3.87, 36.99], [0.21, 4.25, 36.14], [-2.51, 5.84, 34.99], [-2.85, 2.46, 34.62], [-4.76, 5.32, 34.09], [-0.77, 5.5, 33.24], [-2.62, 8.43, 32.59], [-0.44, 3.15, 32.48], [-3.24, 4.79, 31.23], [-9.96, 13.94, 53.32], [3.3, 4.87, 52.24], [-10.61, 9.94, 51.79], [-13.96, 10.9, 51.35], [-8.93, 12.57, 50.55], [-12.25, 13.49, 50.04], [-9.2, 14.86, 49.63], [0.05, 0.17, 48.49], [-10.21, 11.6, 47.67], [-12.95, 13.31, 46.51], [-13.22, 9.95, 46.14], [0.46, 1.66, 45.57], [-11.12, 12.98, 44.84], [2.63, 4.66, 44.26], [-10.87, 10.7, 43.89], [-13.57, 12.39, 42.74], [-9.85, 13.93, 41.93], [3.31, 4.79, 40.77], [-10.76, 10.02, 40.4], [-14.03, 10.89, 39.82], [-8.94, 12.55, 39.09], [-12.26, 13.46, 38.51], [-9.19, 14.84, 38.15], [0.02, 0.16, 36.99], [-9.95, 11.92, 36.02], [-12.89, 13.53, 35.06], [-13.05, 10.19, 34.82], [0.51, 1.67, 34.18], [-11.13, 13.35, 33.35], [2.42, 4.77, 32.43], [-10.61, 11.07, 32.53], [-13.56, 11.92, 31.46], [-4.75, 10.24, 53.32], [-7.14, 12.29, 52.24], [-5.4, 6.23, 51.79], [-8.75, 7.19, 51.35], [-3.71, 8.86, 50.55], [-7.03, 9.78, 50.04], [-3.98, 11.16, 49.63], [-10.38, 7.59, 48.49], [-5.0, 7.9, 47.67], [-7.73, 9.6, 46.51], [-8.0, 6.24, 46.14], [-9.97, 9.08, 45.57], [-5.9, 9.28, 44.84], [-7.8, 12.07, 44.26], [-5.65, 6.99, 43.89], [-8.35, 8.69, 42.74], [-4.63, 10.23, 41.93], [-7.12, 12.21, 40.77], [-5.54, 6.31, 40.4], [-8.81, 7.19, 39.82], [-3.73, 8.84, 39.09], [-7.05, 9.75, 38.51], [-3.98, 11.13, 38.15], [-10.41, 7.58, 36.99], [-4.99, 7.77, 36.26], [-7.56, 9.64, 35.06], [-8.11, 6.34, 34.45], [-9.84, 9.31, 34.13], [-5.69, 9.22, 33.47], [-8.06, 13.45, 32.01], [-5.57, 6.98, 32.43], [-7.98, 9.51, 31.4]], "largest_force_eV_per_A": 0.053}, "notes_on_the_results": {"warnings": ["The joined cell has next to no gap in r²SCAN, so the offsets depend on how the states there are filled.", "The joined cell has rearranged, moving an atom of K in KAs by 1.6 Å, and another search could end elsewhere."]}, "run_times": ["structure search with the learned potential PET-MAD and D3 (240 atoms): 447 s on 16 vCPUs (AMD EPYC).", "r²SCAN+rVV10 potentials and edges of a bulk crystal in our DFT code, 2 runs (4 to 16 atoms): 7 to 16 s each on 16 vCPUs (Intel Xeon).", "HSE06 band edges of a bulk crystal in our DFT code, 2 runs (4 to 16 atoms): 6 to 13 s each on 16 vCPUs (AMD EPYC).", "r²SCAN+rVV10 relaxation of a slab in our DFT code, 2 runs (240 atoms): 1,182 to 1,368 s each on 60 vCPUs (Intel Xeon).", "r²SCAN+rVV10 single point of a slab in our DFT code, 2 runs (240 atoms): 421 to 542 s each on 60 vCPUs (Intel Xeon).", "r²SCAN+rVV10 relaxation of a slab in our DFT code, 3 runs (96 to 144 atoms): 304 to 636 s each on 16 vCPUs (Intel Xeon).", "r²SCAN+rVV10 single point of a slab in our DFT code, 3 runs (96 to 144 atoms): 136 to 260 s each on 16 vCPUs (Intel Xeon)."]}